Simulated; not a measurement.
{"material": "Pm-3m Ni₃Si(100) on R3c LiNbO₃(11-20)", "family": "metals on semiconductors and insulators", "design": {"substrate": "LiNbO3", "film": "Ni3Si", "fit": 1}, "method": "One abrupt interface between two stoichiometric slabs in vacuum, at 0 K, with the film strained to the substrate. Indices are on the axes of each space group's standard setting. Each crystal was relaxed beforehand in r²SCAN+rVV10 in VASP. The learned potential PET-MAD ranked its faces and endings, and with D3 chose the arrangement, and but for magnetic metals and some other magnets set the film's thinning and inner displacements and each slab's far face, which DFT holds as they are. r²SCAN+rVV10 in our DFT code (PAW, 480 eV, dipole correction) relaxed up to 6 Å on each side of the interface, and the same atoms of each slab alone, for up to three pairs of endings. The values are those of the pair with the highest work of separation less the cost of its two cuts, which is the potential's less what the bare slabs gain in DFT. Band edges are those of the unstrained bulk crystals in HSE06, plus any spin–orbit shift from r²SCAN in VASP, lined up by the atoms' potentials in each slab's middle, and followed to the interface along any field there.", "check_against_measurements": {"summary": "The barriers were compared with published measurements on 249 pairs, whatever face was measured and with a pair's two barriers related by its measured gap, and were 0.45 eV off for electrons and 0.53 for holes (root mean square), with the largest misses on wide gaps. Their differences between two substrates under one metal beat predicting none, though for electrons only narrowly without the gaps of over 5 eV, but those between two metals on one substrate didn't: they were 0.44 eV off against 0.38, though 70% of those measured at 0.2 eV or more had the right sign. The works were compared with those of 62 pairs, mostly from liquid drops on ceramics or glass and then raised by 28% (the median by which the solid metals' calculated surface energies exceed their liquids' measured surface tensions), and were 0.76 J/m² too high on average, most of all on nitrides, SiC and diamond, and their differences were worse than predicting none (1.04 against 0.54 J/m²). The dipole is unchecked. Where two metals' barriers were calculated to differ by 0.65 eV or more, the measured difference was typically a third of that, so a ranking of metals is the calculation's, and may not hold in real contacts. The 25 electron barriers that were calculated at 0.6 eV or less, with 1.5 eV or more for holes, were 0.5 eV too low on average. About a fifth of the library was added after this comparison: most of its magnets, ordered alloys and semimetals, every crystal of over 24 atoms, and those with Pr, Nd or a noble gas. Eleven electron barriers with those metals, seven of them Cr's, were then 0.77 eV off, or 0.43 without Cr on BN, which was 2.2 eV too low. Three more were stopped unfinished.", "properties": {"electron barrier": {"bar": "missed, with an error in a change of substrate of 0.63 eV, against a bar of 0.40 and 1.31 for predicting no change", "least_change_taken_as_resolved": "0.65 eV"}, "hole barrier": {"bar": "missed, with an error in a change of substrate of 0.80 eV, against a bar of 0.40 and 1.71 for predicting no change", "least_change_taken_as_resolved": "0.8 eV"}}, "failed": {"a barrier's change between two metals on one substrate": "an error of 0.44 eV, against a bar of 0.40 and 0.38 for predicting no change", "work of separation": "an error in a change of 1.04 J/m², against a bar of 0.45 and 0.54 for predicting no change"}}, "known_limit": "Against measurements of liquid metals on crystals with a gap, this method's works of separation did worse than predicting no change. They are those of ideal, clean faces, and can be many times the measured ones, above all on diamond, SiC and nitrides. Our DFT code often warns that a k-mesh, which is shifted off Γ, lacks the crystal's symmetry. For 107 bulk crystals with that warning, the HSE06 gaps were within 0.1 eV of VASP's. Its effect on the slabs is untested.", "warnings": ["Nothing tests how far the two crystals would react in time, or whether this interface could be grown. Other faces, endings or oxygen contents can give very different values."], "substrate": {"formula": "LiNbO3", "space_group": "R3c", "lattice_lengths_A": [5.112, 5.112, 13.817], "face": "(11-20)", "cells_in_the_ending": 1, "outer_planes_before_relaxing": "O₂, O at 0.3 Å, Li₂Nb₂ at 1.0 Å, O₂ at 1.8 Å", "on_the_relaxed_bare_face": "each element's outermost atom lies at a depth of 0.0 Å for O, 0.7 Å for Li and 0.9 Å for Nb", "hse06_gap_eV": 5.04, "r2scan_rvv10_gap_without_spin_orbit_coupling_eV": 4.02, "spin_orbit_coupling_included": true, "bare_ionisation_energy_eV": 8.28, "bare_electron_affinity_eV": 3.24}, "film": {"formula": "Ni3Si", "space_group": "Pm-3m", "lattice_lengths_A": [3.458, 3.458, 3.458], "face": "(100)", "cells_in_the_ending": 1, "outer_planes_before_relaxing": "Ni₂, NiSi at 1.7 Å", "on_the_relaxed_bare_face": "each element's outermost atom lies at a depth of 0.0 Å for Ni and 1.6 Å for Si", "note": "The lattice lengths are the unstrained crystal's, and the bare levels the strained film's.", "bare_work_function_eV": 5.09}, "fit": "7 cells of Ni₃Si(100) on 2 of LiNbO₃(11-20), with [021] along [2-201], in 81.6 Å² and 272 atoms; the film is strained by +1.7% and −4.2% in the plane and +1.2% along its normal", "values": {"electron_barrier_eV": 1.33, "hole_barrier_eV": 3.7, "work_of_separation_J_per_m2": 1.95, "shortest_distance_across_A": 1.85, "interface_dipole_eV": 0.52}, "standard_errors": {}, "definitions": {"electron_barrier_eV": "The substrate's conduction edge less the Fermi level.", "hole_barrier_eV": "The Fermi level less the substrate's valence edge.", "work_of_separation_J_per_m2": "The energy to part the interface into two relaxed slabs, with the film still strained.", "shortest_distance_across_A": "The shortest distance between an atom of the substrate and one of the film.", "interface_dipole_eV": "How far joining raises the film's levels against the substrate's, from where a common vacuum level puts them."}, "search": ["the learned potential PET-MAD, with D3's dispersion, relaxed 32 placings of 4 pairs of endings, and has a work of separation of 2.02 J/m² for this one", "LiNbO₃ ends, before relaxing and in one cell of its face, in O₂, O at 0.3 Å, Li₂Nb₂ at 1.0 Å, O₂ at 1.8 Å", "Ni₃Si ends, before relaxing and in one cell of its face, in Ni₂, NiSi at 1.7 Å"], "other_endings": ["in the same DFT with LiNbO₃ ending in O, O at 0.7 Å, O at 1.0 Å, Li₂Nb₂ at 1.7 Å (the cut goes through a plane of O₃, and leaves it partly filled, with O), which ranks 0.15 J/m² behind: electron barrier 1.15 eV, hole barrier 3.89 eV, dipole −0.17 eV and work of separation 1.66 J/m², with a bare ionisation energy of 9.15 eV for LiNbO₃ and Ni–O nearest across (its joined cell's furthest atom, of O, moved 1.86 Å; less sure, for a rearranged joined cell)", "in the same DFT with Ni₃Si ending in NiSi, Ni₂ at 1.7 Å, which ranks 0.40 J/m² behind: electron barrier 0.81 eV, hole barrier 4.22 eV, dipole +0.50 eV and work of separation 1.54 J/m², with a bare work function of 4.56 eV for Ni₃Si and Si–O nearest across (its joined cell's furthest atom, of O, moved 0.52 Å)"], "bonding": "shortest distance across 1.85 Å (Ni–O, the film's atom first); contacts within 1.17 times their covalent radii and 0.7 Å of both atoms' shortest: Ni–O 12.3 per nm² at 1.85–1.98 Å, Ni–Nb 4.9 per nm² at 2.40–2.80 Å, Ni–Li 2.5 per nm² at 2.63–2.64 Å", "structure": {"cell_A": [[0.692, 7.455, 0.0], [-10.941, 0.0, 0.0], [0.0, 0.0, 48.0]], "symbols": "O O O Li Li Nb Nb O O O O O O Li Li Nb Nb O O O O O O Li Li Nb Nb O O O O O O Li Li Nb Nb O O O O O O Li Li Nb Nb O O O O O O Li Li Nb Nb O O O O O O Li Li Nb Nb O O O O O O Li Li Nb Nb O O O O O O Li Li Nb Nb O O O O O O Li Li Nb Nb O O O O O O Li Li Nb Nb O O O O O O Li Li Nb Nb O O O O O O Li Li Nb Nb O O O O O O Li Li Nb Nb O O O O O O Li Li Nb Nb O O O O O O Li Li Nb Nb O O O Ni Si Ni Ni Ni Si Ni Ni Ni Si Ni Ni Ni Si Ni Ni Ni Si Ni Ni Ni Si Ni Ni Ni Si Ni Ni Ni Si Ni Ni Ni Si Ni Ni Ni Si Ni Ni Ni Si Ni Ni Ni Si Ni Ni Ni Si Ni Ni Ni Si Ni Ni Ni Si Ni Ni Ni Si Ni Ni Ni Si Ni Ni Ni Si Ni Ni Ni Si Ni Ni Ni Si Ni Ni Ni Si Ni Ni Ni Si Ni Ni Ni Si Ni Ni Ni Si Ni Ni Ni Si Ni Ni Ni Si Ni Ni Ni Si Ni Ni Ni Si Ni Ni", "substrate_atoms": 160, "positions_from_the_learned_potential_A": [[-0.73, 6.53, 7.27], [-3.0, 2.19, 7.4], [-4.89, 4.11, 7.51], [-1.94, 3.79, 8.04], [-2.64, 0.3, 8.02], [-4.55, 2.32, 8.31], [-4.82, 5.93, 8.19], [-4.74, 0.36, 8.34], [-2.76, 5.44, 9.04], [-0.95, 2.68, 9.25], [-3.76, 2.8, 9.94], [-0.02, 5.62, 9.88], [-2.19, 0.34, 10.07], [-4.91, 7.36, 10.91], [-5.21, 3.83, 10.83], [-1.97, 5.82, 10.67], [-2.07, 2.08, 10.75], [-1.77, 4.1, 11.41], [-0.33, 1.73, 11.68], [-3.35, 6.5, 11.72], [-0.57, 6.46, 12.33], [-3.04, 1.81, 12.41], [-4.49, 4.07, 12.66], [-2.39, 3.73, 13.32], [-2.73, 0.0, 13.32], [-4.92, 2.1, 13.32], [-4.58, 5.83, 13.32], [-4.84, 0.35, 13.99], [-2.68, 5.52, 14.23], [-0.91, 2.76, 14.31], [-3.65, 2.76, 14.89], [0.06, 5.52, 14.98], [-2.1, 0.35, 15.22], [-5.47, 0.0, 15.88], [-5.12, 3.73, 15.88], [-1.84, 5.83, 15.88], [-2.19, 2.1, 15.88], [-1.75, 4.07, 16.54], [-0.29, 1.79, 16.78], [-3.3, 6.49, 16.87], [-0.56, 6.49, 17.45], [-3.03, 1.79, 17.53], [-4.49, 4.07, 17.77], [-2.39, 3.73, 18.44], [-2.73, 0.0, 18.44], [-4.92, 2.1, 18.44], [-4.58, 5.83, 18.44], [-4.84, 0.35, 19.1], [-2.68, 5.52, 19.34], [-0.91, 2.76, 19.43], [-3.65, 2.76, 20.0], [0.06, 5.52, 20.09], [-2.1, 0.35, 20.33], [-5.47, 0.0, 20.99], [-5.12, 3.73, 20.99], [-1.84, 5.83, 20.99], [-2.19, 2.1, 20.99], [-1.75, 4.07, 21.66], [-0.27, 1.78, 21.92], [-3.31, 6.49, 22.0], [-0.59, 6.51, 22.58], [-3.0, 1.8, 22.68], [-4.49, 4.07, 22.92], [-2.37, 3.66, 23.57], [-2.76, 0.03, 23.52], [-4.88, 2.1, 23.55], [-4.58, 5.85, 23.52], [-4.78, 0.33, 24.21], [-2.67, 5.5, 24.44], [-0.88, 2.71, 24.57], [-3.58, 2.71, 25.19], [0.06, 5.58, 25.21], [-2.05, 0.32, 25.53], [-5.41, 0.13, 26.02], [-5.14, 3.71, 25.93], [-1.89, 5.93, 26.06], [-2.09, 2.12, 26.23], [-1.64, 4.11, 26.63], [-0.18, 1.87, 26.97], [-3.53, 6.37, 26.96], [-6.2, 6.53, 7.27], [-8.47, 2.19, 7.4], [-10.36, 4.11, 7.51], [-7.41, 3.79, 8.04], [-8.11, 0.3, 8.02], [-10.02, 2.32, 8.31], [-10.29, 5.93, 8.19], [-10.21, 0.36, 8.34], [-8.23, 5.44, 9.04], [-6.42, 2.68, 9.25], [-9.23, 2.8, 9.94], [-5.49, 5.62, 9.88], [-7.66, 0.34, 10.07], [0.56, 7.36, 10.91], [0.26, 3.83, 10.83], [-7.44, 5.82, 10.67], [-7.54, 2.08, 10.75], [-7.24, 4.1, 11.41], [-5.8, 1.73, 11.68], [-8.83, 6.5, 11.72], [-6.04, 6.46, 12.33], [-8.51, 1.81, 12.41], [-9.96, 4.07, 12.66], [-7.86, 3.73, 13.32], [-8.2, 0.0, 13.32], [-10.39, 2.1, 13.32], [-10.05, 5.83, 13.32], [-10.31, 0.35, 13.99], [-8.15, 5.52, 14.23], [-6.38, 2.76, 14.31], [-9.12, 2.76, 14.89], [-5.41, 5.52, 14.98], [-7.57, 0.35, 15.22], [-10.94, 0.0, 15.88], [-10.59, 3.73, 15.88], [-7.31, 5.83, 15.88], [-7.66, 2.1, 15.88], [-7.22, 4.07, 16.54], [-5.76, 1.79, 16.78], [-8.77, 6.49, 16.87], [-6.03, 6.49, 17.45], [-8.5, 1.79, 17.53], [-9.96, 4.07, 17.77], [-7.86, 3.73, 18.44], [-8.2, 0.0, 18.44], [-10.39, 2.1, 18.44], [-10.05, 5.83, 18.44], [-10.31, 0.35, 19.1], [-8.15, 5.52, 19.34], [-6.38, 2.76, 19.43], [-9.12, 2.76, 20.0], [-5.41, 5.52, 20.09], [-7.57, 0.35, 20.33], [-10.94, 0.0, 20.99], [-10.59, 3.73, 20.99], [-7.31, 5.83, 20.99], [-7.66, 2.1, 20.99], [-7.22, 4.07, 21.66], [-5.75, 1.78, 21.93], [-8.77, 6.5, 22.0], [-6.05, 6.51, 22.58], [-8.47, 1.81, 22.68], [-9.97, 4.07, 22.92], [-7.84, 3.65, 23.55], [-8.24, 0.04, 23.48], [-10.36, 2.1, 23.54], [-10.07, 5.85, 23.53], [-10.23, 0.33, 24.21], [-8.13, 5.48, 24.41], [-6.34, 2.72, 24.58], [-9.06, 2.73, 25.18], [-5.41, 5.56, 25.21], [-7.51, 0.33, 25.56], [-10.85, 0.07, 26.03], [0.32, 3.73, 25.92], [-7.31, 5.91, 25.99], [-7.59, 2.15, 26.23], [-7.11, 4.11, 26.65], [-5.69, 1.9, 27.01], [-8.91, 6.33, 26.98], [-2.15, 0.41, 40.73], [-1.17, 2.54, 40.59], [-2.78, 2.0, 38.95], [-0.54, 0.94, 38.95], [-2.15, 0.4, 37.2], [-1.17, 2.53, 37.19], [-2.79, 2.0, 35.46], [-0.54, 0.94, 35.46], [-2.15, 0.4, 33.71], [-1.17, 2.53, 33.71], [-2.79, 2.02, 31.97], [-0.55, 0.93, 31.99], [-2.18, 0.42, 30.27], [-1.15, 2.54, 30.23], [-2.79, 2.01, 28.58], [-0.64, 0.96, 28.53], [-4.68, 6.8, 40.73], [-4.39, 1.47, 40.59], [-6.01, 0.94, 38.95], [-3.07, 7.33, 38.95], [-4.69, 6.79, 37.2], [-4.39, 1.47, 37.19], [-6.01, 0.94, 35.46], [-3.07, 7.33, 35.46], [-4.69, 6.79, 33.71], [-4.4, 1.47, 33.71], [-6.02, 0.94, 31.98], [-3.07, 7.33, 32.0], [-4.64, 6.82, 30.25], [-4.42, 1.47, 30.24], [-6.03, 0.92, 28.56], [-2.98, 7.34, 28.48], [-7.91, 5.73, 40.73], [-7.62, 0.41, 40.59], [-8.54, 7.33, 38.95], [-6.3, 6.26, 38.95], [-7.91, 5.73, 37.2], [-7.62, 0.4, 37.19], [-8.54, 7.33, 35.46], [-6.3, 6.26, 35.46], [-7.91, 5.73, 33.71], [-7.62, 0.4, 33.71], [-8.54, 7.32, 31.99], [-6.29, 6.25, 31.95], [-7.94, 5.69, 30.25], [-7.63, 0.4, 30.24], [-8.53, 7.36, 28.52], [-6.29, 6.28, 28.66], [-0.19, 4.67, 40.73], [-10.15, 6.8, 40.59], [-0.82, 6.26, 38.95], [-9.52, 5.2, 38.95], [-0.19, 4.66, 37.2], [-10.15, 6.79, 37.19], [-0.83, 6.26, 35.46], [-9.52, 5.2, 35.46], [-0.19, 4.66, 33.71], [-10.16, 6.79, 33.71], [-0.82, 6.25, 31.96], [-9.53, 5.19, 31.99], [-0.14, 4.62, 30.22], [-10.14, 6.79, 30.22], [-0.82, 6.27, 28.65], [-9.6, 5.24, 28.46], [-3.42, 3.6, 40.73], [-2.44, 5.73, 40.59], [-4.05, 5.2, 38.95], [-1.8, 4.13, 38.95], [-3.42, 3.6, 37.2], [-2.44, 5.73, 37.19], [-4.05, 5.2, 35.46], [-1.81, 4.13, 35.46], [-3.42, 3.6, 33.71], [-2.44, 5.73, 33.71], [-4.05, 5.21, 31.98], [-1.8, 4.14, 31.96], [-3.44, 3.64, 30.22], [-2.45, 5.73, 30.21], [-4.06, 5.21, 28.47], [-1.79, 4.13, 28.49], [-6.64, 2.54, 40.73], [-5.66, 4.67, 40.59], [-7.27, 4.13, 38.95], [-5.03, 3.07, 38.95], [-6.64, 2.53, 37.2], [-5.66, 4.66, 37.19], [-7.28, 4.13, 35.46], [-5.03, 3.07, 35.46], [-6.64, 2.53, 33.71], [-5.66, 4.66, 33.71], [-7.28, 4.13, 31.99], [-5.03, 3.08, 31.98], [-6.65, 2.57, 30.26], [-5.62, 4.64, 30.15], [-7.27, 4.14, 28.51], [-4.95, 2.99, 28.47], [-9.87, 1.47, 40.73], [-8.88, 3.6, 40.59], [-10.5, 3.07, 38.95], [-8.25, 2.0, 38.95], [-9.87, 1.47, 37.2], [-8.89, 3.6, 37.19], [-10.5, 3.07, 35.46], [-8.26, 2.0, 35.46], [-9.87, 1.47, 33.71], [-8.89, 3.6, 33.71], [-10.5, 3.06, 31.98], [-8.26, 2.01, 31.97], [-9.87, 1.43, 30.25], [-8.93, 3.62, 30.15], [-10.47, 3.02, 28.48], [-8.27, 1.98, 28.57]], "relaxed_positions_A": [[-0.73, 6.53, 7.27], [-3.0, 2.19, 7.4], [-4.89, 4.11, 7.51], [-1.94, 3.79, 8.04], [-2.64, 0.3, 8.02], [-4.55, 2.32, 8.31], [-4.82, 5.93, 8.19], [-4.74, 0.36, 8.34], [-2.76, 5.44, 9.04], [-0.95, 2.68, 9.25], [-3.76, 2.8, 9.94], [-0.02, 5.62, 9.88], [-2.19, 0.34, 10.07], [-4.91, 7.36, 10.91], [-5.21, 3.83, 10.83], [-1.97, 5.82, 10.67], [-2.07, 2.08, 10.75], [-1.77, 4.1, 11.41], [-0.33, 1.73, 11.68], [-3.35, 6.5, 11.72], [-0.57, 6.46, 12.33], [-3.04, 1.81, 12.41], [-4.49, 4.07, 12.66], [-2.39, 3.73, 13.32], [-2.73, 0.0, 13.32], [-4.92, 2.1, 13.32], [-4.58, 5.83, 13.32], [-4.84, 0.35, 13.99], [-2.68, 5.52, 14.23], [-0.91, 2.76, 14.31], [-3.65, 2.76, 14.89], [0.06, 5.52, 14.98], [-2.1, 0.35, 15.22], [-5.47, 0.0, 15.88], [-5.12, 3.73, 15.88], [-1.84, 5.83, 15.88], [-2.19, 2.1, 15.88], [-1.75, 4.07, 16.54], [-0.29, 1.79, 16.78], [-3.3, 6.49, 16.87], [-0.56, 6.49, 17.45], [-3.03, 1.79, 17.53], [-4.49, 4.07, 17.77], [-2.39, 3.73, 18.44], [-2.73, 0.0, 18.44], [-4.92, 2.1, 18.44], [-4.58, 5.83, 18.44], [-4.84, 0.35, 19.1], [-2.68, 5.52, 19.34], [-0.91, 2.76, 19.43], [-3.65, 2.76, 20.0], [0.06, 5.52, 20.09], [-2.1, 0.35, 20.33], [-5.47, 0.0, 20.99], [-5.12, 3.73, 20.99], [-1.84, 5.83, 20.99], [-2.19, 2.1, 20.99], [-1.75, 4.07, 21.66], [-0.28, 1.79, 21.91], [-3.31, 6.47, 21.97], [-0.58, 6.5, 22.56], [-3.01, 1.8, 22.65], [-4.5, 4.07, 22.91], [-2.38, 3.68, 23.6], [-2.73, 0.05, 23.54], [-4.91, 2.11, 23.56], [-4.59, 5.84, 23.54], [-4.8, 0.33, 24.19], [-2.7, 5.51, 24.46], [-0.9, 2.71, 24.55], [-3.62, 2.69, 25.17], [0.03, 5.59, 25.21], [-2.09, 0.34, 25.5], [-5.45, 0.11, 26.0], [-5.17, 3.71, 25.92], [-1.89, 5.98, 26.07], [-2.15, 2.16, 26.28], [-1.66, 4.1, 26.59], [-0.21, 1.85, 26.96], [-3.58, 6.33, 26.97], [-6.2, 6.53, 7.27], [-8.47, 2.19, 7.4], [-10.36, 4.11, 7.51], [-7.41, 3.79, 8.04], [-8.11, 0.3, 8.02], [-10.02, 2.32, 8.31], [-10.29, 5.93, 8.19], [-10.21, 0.36, 8.34], [-8.23, 5.44, 9.04], [-6.42, 2.68, 9.25], [-9.23, 2.8, 9.94], [-5.49, 5.62, 9.88], [-7.66, 0.34, 10.07], [0.56, 7.36, 10.91], [0.26, 3.83, 10.83], [-7.44, 5.82, 10.67], [-7.54, 2.08, 10.75], [-7.24, 4.1, 11.41], [-5.8, 1.73, 11.68], [-8.83, 6.5, 11.72], [-6.04, 6.46, 12.33], [-8.51, 1.81, 12.41], [-9.96, 4.07, 12.66], [-7.86, 3.73, 13.32], [-8.2, 0.0, 13.32], [-10.39, 2.1, 13.32], [-10.05, 5.83, 13.32], [-10.31, 0.35, 13.99], [-8.15, 5.52, 14.23], [-6.38, 2.76, 14.31], [-9.12, 2.76, 14.89], [-5.41, 5.52, 14.98], [-7.57, 0.35, 15.22], [-10.94, 0.0, 15.88], [-10.59, 3.73, 15.88], [-7.31, 5.83, 15.88], [-7.66, 2.1, 15.88], [-7.22, 4.07, 16.54], [-5.76, 1.79, 16.78], [-8.77, 6.49, 16.87], [-6.03, 6.49, 17.45], [-8.5, 1.79, 17.53], [-9.96, 4.07, 17.77], [-7.86, 3.73, 18.44], [-8.2, 0.0, 18.44], [-10.39, 2.1, 18.44], [-10.05, 5.83, 18.44], [-10.31, 0.35, 19.1], [-8.15, 5.52, 19.34], [-6.38, 2.76, 19.43], [-9.12, 2.76, 20.0], [-5.41, 5.52, 20.09], [-7.57, 0.35, 20.33], [-10.94, 0.0, 20.99], [-10.59, 3.73, 20.99], [-7.31, 5.83, 20.99], [-7.66, 2.1, 20.99], [-7.22, 4.07, 21.66], [-5.76, 1.79, 21.9], [-8.78, 6.47, 21.98], [-6.05, 6.5, 22.56], [-8.48, 1.8, 22.65], [-9.97, 4.08, 22.92], [-7.85, 3.68, 23.6], [-8.2, 0.05, 23.54], [-10.38, 2.11, 23.56], [-10.06, 5.85, 23.55], [-10.26, 0.33, 24.2], [-8.16, 5.51, 24.45], [-6.36, 2.7, 24.56], [-9.09, 2.72, 25.17], [-5.44, 5.57, 25.19], [-7.54, 0.34, 25.55], [-10.89, 0.08, 26.01], [0.28, 3.73, 25.92], [-7.33, 5.97, 26.06], [-7.65, 2.18, 26.3], [-7.11, 4.1, 26.61], [-5.74, 1.87, 27.01], [-8.99, 6.28, 26.99], [-2.2, 0.38, 40.75], [-1.22, 2.51, 40.61], [-2.83, 1.98, 38.97], [-0.59, 0.91, 38.97], [-2.2, 0.38, 37.22], [-1.22, 2.51, 37.21], [-2.84, 1.98, 35.48], [-0.59, 0.91, 35.48], [-2.2, 0.38, 33.73], [-1.22, 2.51, 33.73], [-2.85, 2.0, 31.98], [-0.61, 0.91, 32.0], [-2.23, 0.41, 30.29], [-1.22, 2.53, 30.23], [-2.87, 2.0, 28.59], [-0.74, 0.93, 28.5], [-4.73, 6.77, 40.75], [-4.44, 1.45, 40.61], [-6.06, 0.92, 38.97], [-3.12, 7.3, 38.97], [-4.74, 6.77, 37.22], [-4.45, 1.44, 37.21], [-6.06, 0.91, 35.48], [-3.12, 7.3, 35.48], [-4.74, 6.77, 33.73], [-4.45, 1.45, 33.73], [-6.07, 0.92, 31.98], [-3.11, 7.31, 32.01], [-4.67, 6.79, 30.24], [-4.47, 1.45, 30.25], [-6.06, 0.86, 28.53], [-2.99, 7.31, 28.47], [-7.96, 5.71, 40.75], [-7.67, 0.38, 40.61], [-8.59, 7.31, 38.97], [-6.35, 6.24, 38.97], [-7.96, 5.71, 37.22], [-7.67, 0.38, 37.21], [-8.59, 7.3, 35.48], [-6.35, 6.24, 35.48], [-7.96, 5.71, 33.73], [-7.67, 0.38, 33.73], [-8.59, 7.3, 31.99], [-6.34, 6.23, 31.94], [-8.02, 5.66, 30.25], [-7.69, 0.37, 30.26], [-8.61, 7.35, 28.49], [-6.36, 6.25, 28.66], [-0.24, 4.64, 40.75], [-10.2, 6.77, 40.61], [-0.88, 6.24, 38.97], [-9.57, 5.17, 38.97], [-0.24, 4.64, 37.22], [-10.2, 6.77, 37.21], [-0.88, 6.24, 35.48], [-9.57, 5.17, 35.48], [-0.24, 4.64, 33.73], [-10.21, 6.77, 33.73], [-0.87, 6.22, 31.96], [-9.58, 5.17, 32.01], [-0.17, 4.57, 30.23], [-10.2, 6.77, 30.24], [-0.87, 6.23, 28.67], [-9.68, 5.21, 28.42], [-3.47, 3.58, 40.75], [-2.49, 5.71, 40.61], [-4.1, 5.18, 38.97], [-1.86, 4.11, 38.97], [-3.47, 3.58, 37.22], [-2.49, 5.71, 37.21], [-4.1, 5.17, 35.48], [-1.86, 4.11, 35.48], [-3.47, 3.58, 33.73], [-2.49, 5.71, 33.73], [-4.11, 5.18, 31.99], [-1.85, 4.11, 31.96], [-3.51, 3.64, 30.22], [-2.49, 5.7, 30.24], [-4.11, 5.17, 28.44], [-1.84, 4.11, 28.47], [-6.69, 2.51, 40.75], [-5.71, 4.64, 40.61], [-7.32, 4.11, 38.97], [-5.08, 3.04, 38.97], [-6.69, 2.51, 37.22], [-5.71, 4.64, 37.21], [-7.33, 4.11, 35.48], [-5.08, 3.04, 35.48], [-6.69, 2.51, 33.73], [-5.71, 4.64, 33.73], [-7.32, 4.11, 31.99], [-5.07, 3.05, 31.98], [-6.68, 2.55, 30.24], [-5.68, 4.63, 30.17], [-7.34, 4.14, 28.48], [-5.01, 2.98, 28.44], [-9.92, 1.45, 40.75], [-8.94, 3.58, 40.61], [-10.55, 3.05, 38.97], [-8.3, 1.98, 38.97], [-9.92, 1.45, 37.22], [-8.94, 3.58, 37.21], [-10.55, 3.04, 35.48], [-8.31, 1.98, 35.48], [-9.92, 1.45, 33.73], [-8.94, 3.58, 33.73], [-10.54, 3.03, 31.99], [-8.31, 1.99, 31.95], [-9.96, 1.4, 30.24], [-8.97, 3.58, 30.17], [-10.53, 2.99, 28.45], [-8.31, 1.95, 28.59]], "largest_force_eV_per_A": 0.03}, "run_times": ["structure search with the learned potential PET-MAD and D3 (272 atoms): 877 s on 16 vCPUs (AMD EPYC).", "r²SCAN+rVV10 potentials and edges of a bulk crystal in our DFT code (10 atoms): 6 s on 16 vCPUs (AMD EPYC).", "HSE06 band edges of a bulk crystal in our DFT code (10 atoms): 9 s on 16 vCPUs (AMD EPYC).", "r²SCAN+rVV10 relaxation of a slab in our DFT code, 7 runs (112 to 272 atoms): 105 to 2,782 s each on 16 vCPUs (Intel Xeon).", "r²SCAN+rVV10 single point of a slab in our DFT code, 3 runs (272 atoms): 693 to 875 s each on 60 vCPUs (Intel Xeon).", "r²SCAN+rVV10 single point of a slab in our DFT code, 4 runs (112 to 160 atoms): 89 to 373 s each on 16 vCPUs (AMD EPYC, Intel Xeon)."]}